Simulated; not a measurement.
{"material": "I4/mmm WSi₂(110) on P2₁/c BaO₂H₂(10-1)", "family": "metals on semiconductors and insulators", "design": {"substrate": "BaO2H2", "film": "WSi2", "fit": 1}, "method": "One abrupt interface between two stoichiometric slabs in vacuum, at 0 K, with the film strained to the substrate. Indices are on the axes of each space group's standard setting. Each crystal was relaxed beforehand in r²SCAN+rVV10 in VASP. The learned potential PET-MAD ranked its faces and endings, and with D3 chose the arrangement, and but for magnetic metals and some other magnets set the film's thinning and inner displacements and each slab's far face, which DFT holds as they are. r²SCAN+rVV10 in our DFT code (PAW, 480 eV, dipole correction) relaxed up to 6 Å on each side of the interface, and the same atoms of each slab alone, for up to three pairs of endings. The values are those of the pair with the highest work of separation less the cost of its two cuts, which is the potential's less what the bare slabs gain in DFT. Band edges are those of the unstrained bulk crystals in HSE06, plus any spin–orbit shift from r²SCAN in VASP, lined up by the atoms' potentials in each slab's middle, and followed to the interface along any field there.", "check_against_measurements": {"summary": "The barriers were compared with published measurements on 249 pairs, whatever face was measured and with a pair's two barriers related by its measured gap, and were 0.45 eV off for electrons and 0.53 for holes (root mean square), with the largest misses on wide gaps. Their differences between two substrates under one metal beat predicting none, though for electrons only narrowly without the gaps of over 5 eV, but those between two metals on one substrate didn't: they were 0.44 eV off against 0.38, though 70% of those measured at 0.2 eV or more had the right sign. The works were compared with those of 62 pairs, mostly from liquid drops on ceramics or glass and then raised by 28% (the median by which the solid metals' calculated surface energies exceed their liquids' measured surface tensions), and were 0.76 J/m² too high on average, most of all on nitrides, SiC and diamond, and their differences were worse than predicting none (1.04 against 0.54 J/m²). The dipole is unchecked. Where two metals' barriers were calculated to differ by 0.65 eV or more, the measured difference was typically a third of that, so a ranking of metals is the calculation's, and may not hold in real contacts. The 25 electron barriers that were calculated at 0.6 eV or less, with 1.5 eV or more for holes, were 0.5 eV too low on average. About a fifth of the library was added after this comparison: most of its magnets, ordered alloys and semimetals, every crystal of over 24 atoms, and those with Pr, Nd or a noble gas. Eleven electron barriers with those metals, seven of them Cr's, were then 0.77 eV off, or 0.43 without Cr on BN, which was 2.2 eV too low. Three more were stopped unfinished.", "properties": {"electron barrier": {"bar": "missed, with an error in a change of substrate of 0.63 eV, against a bar of 0.40 and 1.31 for predicting no change", "least_change_taken_as_resolved": "0.65 eV"}, "hole barrier": {"bar": "missed, with an error in a change of substrate of 0.80 eV, against a bar of 0.40 and 1.71 for predicting no change", "least_change_taken_as_resolved": "0.8 eV"}}, "failed": {"a barrier's change between two metals on one substrate": "an error of 0.44 eV, against a bar of 0.40 and 0.38 for predicting no change", "work of separation": "an error in a change of 1.04 J/m², against a bar of 0.45 and 0.54 for predicting no change"}}, "known_limit": "Against measurements of liquid metals on crystals with a gap, this method's works of separation did worse than predicting no change. They are those of ideal, clean faces, and can be many times the measured ones, above all on diamond, SiC and nitrides.", "warnings": ["Only those faces of BaO₂H₂ that have small cells were tried, so it may have one of lower energy.", "Nothing tests how far the two crystals would react in time, or whether this interface could be grown. Other faces, endings or oxygen contents can give very different values."], "caution": "Some of these results are doubtful; see the notes after them.", "substrate": {"formula": "BaO2H2", "space_group": "P2_1/c", "lattice_lengths_A": [6.698, 7.79, 10.963], "face": "(10-1)", "cells_in_the_ending": 1, "outer_planes_before_relaxing": "H, O₂ at 0.5 Å, H at 0.8 Å, O₂H at 1.5 Å", "on_the_relaxed_bare_face": "each element's outermost atom lies at a depth of 0.0 Å for H, 0.9 Å for O and 2.1 Å for Ba", "hse06_gap_eV": 6.48, "r2scan_rvv10_gap_without_spin_orbit_coupling_eV": 5.38, "spin_orbit_coupling_included": true, "bare_ionisation_energy_eV": 6.01, "bare_electron_affinity_eV": -0.46}, "film": {"formula": "WSi2", "space_group": "I4/mmm", "lattice_lengths_A": [3.204, 3.204, 7.795], "face": "(110)", "cells_in_the_ending": 1, "outer_planes_before_relaxing": "WSi₂, WSi₂ at 2.3 Å", "on_the_relaxed_bare_face": "each element's outermost atom lies at a depth of 0.0 Å for Si and 0.2 Å for W", "note": "The lattice lengths are the unstrained crystal's, and the bare levels the strained film's.", "bare_work_function_eV": 4.29}, "fit": "4 cells of WSi₂(110) on 1 of BaO₂H₂(10-1), with [001] along [010], in 72.3 Å² and 192 atoms; the film is strained by +2.4% and −0.1% in the plane and +0.0% along its normal", "values": {"electron_barrier_eV": 2.51, "hole_barrier_eV": 3.97, "work_of_separation_J_per_m2": 1.07, "shortest_distance_across_A": 2.13, "interface_dipole_eV": 2.25}, "standard_errors": {}, "definitions": {"electron_barrier_eV": "The substrate's conduction edge less the Fermi level.", "hole_barrier_eV": "The Fermi level less the substrate's valence edge.", "work_of_separation_J_per_m2": "The energy to part the interface into two relaxed slabs, with the film still strained.", "shortest_distance_across_A": "The shortest distance between an atom of the substrate and one of the film.", "interface_dipole_eV": "How far joining raises the film's levels against the substrate's, from where a common vacuum level puts them."}, "search": ["the learned potential PET-MAD, with D3's dispersion, relaxed 32 placings, and has a work of separation of 1.41 J/m² for this one", "BaO₂H₂ ends, before relaxing and in one cell of its face, in H, O₂ at 0.5 Å, H at 0.8 Å, O₂H at 1.5 Å", "WSi₂ ends, before relaxing and in one cell of its face, in WSi₂, WSi₂ at 2.3 Å"], "other_endings": [], "bonding": "shortest distance across 2.13 Å (W–O, the film's atom first); contacts within 1.17 times their covalent radii and 0.7 Å of both atoms' shortest: W–O 4.1 per nm² at 2.13–2.18 Å, Si–Ba 8.3 per nm² at 3.18–3.77 Å", "structure": {"cell_A": [[7.79, 0.0, 0.0], [0.0, 9.28, 0.0], [0.0, 0.0, 48.0]], "symbols": "H O O H O O H H Ba Ba Ba Ba H H O O H H O O O O H H O O H H Ba Ba Ba Ba H H O O H H O O O O H H O O H H Ba Ba Ba Ba H H O O H H O O O O H H O O H H Ba Ba Ba Ba H H O O H H O O O O H H O O H H Ba Ba Ba Ba H H O O H H O O O O H H O O H H Ba Ba Ba Ba H H O O H O O H W Si Si W Si Si W Si Si W Si Si W Si Si W Si Si W Si Si W Si Si W Si Si W Si Si W Si Si W Si Si W Si Si W Si Si W Si Si W Si Si W Si Si W Si Si W Si Si W Si Si W Si Si W Si Si W Si Si W Si Si", "substrate_atoms": 120, "positions_from_the_learned_potential_A": [[6.16, 3.98, 7.22], [6.84, 0.09, 8.56], [6.08, 4.12, 8.17], [6.36, 9.1, 7.77], [2.83, 3.86, 9.0], [3.74, 8.61, 9.05], [7.54, 1.58, 9.35], [6.69, 7.67, 9.46], [4.4, 5.91, 9.32], [4.9, 1.98, 9.46], [1.29, 8.77, 9.81], [0.38, 4.59, 9.72], [2.71, 3.31, 9.79], [4.21, 8.67, 9.9], [7.78, 2.01, 10.19], [6.9, 6.91, 10.04], [1.74, 2.05, 10.82], [6.01, 8.99, 10.72], [2.31, 6.3, 10.95], [2.64, 2.03, 11.19], [5.16, 4.19, 11.28], [5.47, 0.01, 11.46], [1.82, 6.82, 11.61], [6.05, 4.3, 11.66], [1.04, 8.68, 12.36], [0.08, 4.43, 12.4], [3.61, 6.84, 12.45], [5.04, 3.06, 12.7], [7.37, 1.65, 12.78], [6.63, 7.0, 12.82], [2.77, 4.28, 12.9], [3.5, 0.37, 13.15], [1.11, 8.18, 13.21], [7.54, 4.49, 13.31], [3.93, 6.86, 13.37], [4.96, 2.62, 13.57], [2.15, 6.96, 14.16], [5.74, 4.3, 14.22], [1.57, 2.0, 14.42], [1.25, 7.12, 14.53], [6.54, 9.11, 14.66], [6.22, 4.95, 14.77], [2.05, 2.65, 14.97], [5.64, 9.27, 15.02], [2.83, 4.33, 15.62], [3.85, 0.05, 15.78], [0.31, 2.49, 15.84], [6.64, 8.03, 16.05], [4.29, 6.56, 16.05], [5.03, 2.64, 16.25], [1.13, 9.24, 16.28], [0.39, 5.32, 16.47], [2.74, 3.85, 16.48], [4.21, 0.11, 16.69], [7.74, 2.55, 16.75], [6.72, 7.55, 16.91], [1.75, 2.61, 17.5], [5.94, 9.23, 17.55], [2.32, 6.93, 17.76], [2.64, 2.77, 17.87], [5.15, 4.76, 17.99], [5.47, 0.6, 18.11], [1.85, 7.58, 18.31], [6.04, 4.92, 18.36], [1.07, 9.26, 18.95], [0.05, 4.98, 19.12], [3.58, 7.42, 19.17], [5.05, 3.68, 19.39], [7.4, 2.21, 19.39], [6.66, 7.57, 19.58], [2.77, 4.89, 19.61], [3.5, 0.97, 19.81], [1.15, 8.78, 19.81], [7.48, 5.04, 20.02], [3.94, 7.48, 20.08], [4.96, 3.2, 20.25], [2.15, 7.54, 20.84], [5.74, 4.88, 20.89], [1.57, 2.58, 21.09], [1.25, 7.7, 21.2], [6.54, 0.41, 21.33], [6.22, 5.53, 21.44], [2.05, 3.23, 21.64], [5.64, 0.57, 21.7], [2.87, 4.94, 22.3], [3.86, 0.64, 22.5], [0.41, 3.08, 22.62], [6.6, 8.66, 22.84], [4.32, 7.15, 22.66], [5.12, 3.21, 22.87], [1.12, 0.53, 22.98], [0.38, 5.91, 23.16], [2.84, 4.48, 23.17], [4.12, 0.69, 23.43], [0.06, 3.15, 23.52], [6.68, 8.17, 23.68], [1.99, 3.28, 24.34], [5.9, 0.77, 24.42], [2.26, 7.51, 24.29], [2.92, 3.41, 24.57], [5.57, 5.18, 24.58], [5.48, 1.41, 25.01], [1.72, 7.67, 25.08], [6.14, 5.63, 25.21], [0.83, 0.85, 25.72], [0.41, 5.76, 26.21], [3.49, 8.15, 25.35], [6.76, 5.72, 27.15], [7.24, 3.07, 26.12], [6.54, 8.35, 26.39], [3.5, 5.52, 26.26], [3.27, 1.57, 26.5], [1.1, 0.18, 26.37], [0.82, 6.47, 26.73], [3.98, 8.22, 26.2], [5.82, 5.88, 27.42], [2.57, 8.12, 27.04], [1.74, 3.72, 27.41], [1.63, 8.13, 27.39], [1.25, 4.53, 27.15], [5.61, 3.6, 40.63], [0.45, 3.6, 40.78], [2.97, 3.6, 40.78], [1.71, 3.6, 38.44], [4.31, 3.6, 38.51], [6.9, 3.6, 38.51], [5.61, 3.6, 36.24], [0.43, 3.6, 36.24], [3.0, 3.6, 36.24], [1.71, 3.6, 33.99], [4.32, 3.6, 34.0], [6.9, 3.6, 34.0], [5.61, 3.63, 31.77], [0.42, 3.6, 31.73], [3.01, 3.6, 31.72], [5.61, 1.28, 29.61], [4.36, 3.58, 29.45], [6.88, 3.58, 29.52], [1.71, 5.92, 40.63], [4.35, 5.92, 40.78], [6.87, 5.92, 40.78], [5.61, 5.92, 38.44], [0.42, 5.92, 38.51], [3.01, 5.92, 38.51], [1.71, 5.92, 36.24], [4.32, 5.92, 36.24], [6.9, 5.92, 36.24], [5.61, 5.92, 34.0], [0.42, 5.92, 34.01], [3.0, 5.92, 34.01], [1.72, 5.92, 31.78], [4.32, 5.93, 31.74], [6.9, 5.92, 31.73], [1.72, 3.6, 29.53], [0.45, 5.92, 29.55], [3.01, 5.94, 29.56], [5.61, 8.24, 40.63], [0.45, 8.24, 40.78], [2.97, 8.24, 40.78], [1.71, 8.24, 38.44], [4.31, 8.24, 38.51], [6.9, 8.24, 38.51], [5.61, 8.24, 36.24], [0.43, 8.24, 36.24], [3.0, 8.24, 36.24], [1.71, 8.24, 33.99], [4.32, 8.24, 34.01], [6.9, 8.24, 34.01], [5.6, 8.22, 31.78], [0.43, 8.25, 31.74], [3.01, 8.25, 31.72], [5.63, 5.94, 29.52], [4.36, 8.27, 29.45], [6.88, 8.27, 29.59], [1.71, 1.28, 40.63], [4.35, 1.28, 40.78], [6.87, 1.28, 40.78], [5.61, 1.28, 38.44], [0.42, 1.28, 38.51], [3.01, 1.28, 38.51], [1.71, 1.28, 36.24], [4.32, 1.28, 36.24], [6.9, 1.28, 36.24], [5.61, 1.28, 33.99], [0.42, 1.28, 34.01], [3.0, 1.28, 34.0], [1.71, 1.28, 31.77], [4.33, 1.28, 31.76], [6.9, 1.28, 31.74], [1.7, 8.24, 29.51], [0.42, 1.29, 29.46], [2.99, 1.27, 29.6]], "relaxed_positions_A": [[6.16, 3.98, 7.22], [6.84, 0.09, 8.56], [6.08, 4.12, 8.17], [6.36, 9.1, 7.77], [2.83, 3.86, 9.0], [3.74, 8.61, 9.05], [7.54, 1.58, 9.35], [6.69, 7.67, 9.46], [4.4, 5.91, 9.32], [4.9, 1.98, 9.46], [1.29, 8.77, 9.81], [0.38, 4.59, 9.72], [2.71, 3.31, 9.79], [4.21, 8.67, 9.9], [7.78, 2.01, 10.19], [6.9, 6.91, 10.04], [1.74, 2.05, 10.82], [6.01, 8.99, 10.72], [2.31, 6.3, 10.95], [2.64, 2.03, 11.19], [5.16, 4.19, 11.28], [5.47, 0.01, 11.46], [1.82, 6.82, 11.61], [6.05, 4.3, 11.66], [1.04, 8.68, 12.36], [0.08, 4.43, 12.4], [3.61, 6.84, 12.45], [5.04, 3.06, 12.7], [7.37, 1.65, 12.78], [6.63, 7.0, 12.82], [2.77, 4.28, 12.9], [3.5, 0.37, 13.15], [1.11, 8.18, 13.21], [7.54, 4.49, 13.31], [3.93, 6.86, 13.37], [4.96, 2.62, 13.57], [2.15, 6.96, 14.16], [5.74, 4.3, 14.22], [1.57, 2.0, 14.42], [1.25, 7.12, 14.53], [6.54, 9.11, 14.66], [6.22, 4.95, 14.77], [2.05, 2.65, 14.97], [5.64, 9.27, 15.02], [2.83, 4.33, 15.62], [3.85, 0.05, 15.78], [0.31, 2.49, 15.84], [6.64, 8.03, 16.05], [4.29, 6.56, 16.05], [5.03, 2.64, 16.25], [1.13, 9.24, 16.28], [0.39, 5.32, 16.47], [2.74, 3.85, 16.48], [4.21, 0.11, 16.69], [7.74, 2.55, 16.75], [6.72, 7.55, 16.91], [1.75, 2.61, 17.5], [5.94, 9.23, 17.55], [2.32, 6.93, 17.76], [2.64, 2.77, 17.87], [5.15, 4.76, 17.99], [5.47, 0.6, 18.11], [1.85, 7.58, 18.31], [6.04, 4.92, 18.36], [1.07, 9.26, 18.95], [0.05, 4.98, 19.12], [3.58, 7.42, 19.17], [5.05, 3.68, 19.39], [7.4, 2.21, 19.39], [6.66, 7.57, 19.58], [2.77, 4.89, 19.61], [3.5, 0.97, 19.81], [1.15, 8.78, 19.81], [7.48, 5.04, 20.02], [3.94, 7.48, 20.08], [4.96, 3.2, 20.25], [2.15, 7.54, 20.84], [5.74, 4.88, 20.89], [1.57, 2.58, 21.09], [1.25, 7.7, 21.2], [6.54, 0.41, 21.33], [6.22, 5.53, 21.44], [2.05, 3.23, 21.64], [5.64, 0.57, 21.7], [2.85, 4.94, 22.26], [3.86, 0.62, 22.49], [0.42, 3.11, 22.64], [6.59, 8.65, 22.84], [4.31, 7.14, 22.7], [5.1, 3.22, 22.88], [1.1, 0.53, 22.99], [0.37, 5.9, 23.2], [2.81, 4.48, 23.13], [4.17, 0.69, 23.41], [0.05, 3.16, 23.54], [6.68, 8.18, 23.7], [1.97, 3.28, 24.35], [5.91, 0.75, 24.4], [2.22, 7.52, 24.28], [2.91, 3.44, 24.55], [5.51, 5.2, 24.57], [5.49, 1.43, 24.95], [1.69, 7.71, 25.06], [6.07, 5.63, 25.22], [0.84, 0.86, 25.67], [0.4, 5.74, 26.13], [3.47, 8.16, 25.29], [6.74, 5.71, 27.11], [7.24, 3.05, 26.13], [6.55, 8.35, 26.38], [3.45, 5.57, 26.27], [3.31, 1.58, 26.46], [1.11, 0.19, 26.33], [0.81, 6.46, 26.66], [4.01, 8.23, 26.1], [5.81, 5.87, 27.39], [2.55, 8.14, 27.03], [1.77, 3.67, 27.38], [1.62, 8.1, 27.35], [1.27, 4.48, 27.16], [5.61, 3.59, 40.72], [0.46, 3.59, 40.86], [2.98, 3.59, 40.86], [1.72, 3.59, 38.53], [4.32, 3.59, 38.6], [6.91, 3.59, 38.6], [5.61, 3.59, 36.32], [0.43, 3.58, 36.32], [3.01, 3.58, 36.32], [1.72, 3.58, 34.06], [4.32, 3.59, 34.06], [6.91, 3.59, 34.06], [5.61, 3.61, 31.82], [0.43, 3.58, 31.78], [3.02, 3.58, 31.76], [5.62, 1.26, 29.64], [4.41, 3.52, 29.47], [6.88, 3.55, 29.58], [1.72, 5.91, 40.72], [4.35, 5.91, 40.86], [6.87, 5.91, 40.86], [5.61, 5.91, 38.53], [0.42, 5.91, 38.6], [3.01, 5.91, 38.6], [1.72, 5.91, 36.32], [4.33, 5.9, 36.32], [6.9, 5.9, 36.32], [5.62, 5.9, 34.07], [0.42, 5.9, 34.07], [3.02, 5.9, 34.07], [1.73, 5.9, 31.83], [4.33, 5.91, 31.76], [6.9, 5.91, 31.76], [1.72, 3.58, 29.55], [0.5, 5.89, 29.59], [2.99, 5.92, 29.59], [5.61, 8.23, 40.72], [0.46, 8.23, 40.86], [2.98, 8.23, 40.86], [1.72, 8.23, 38.53], [4.32, 8.23, 38.6], [6.91, 8.23, 38.6], [5.61, 8.23, 36.32], [0.43, 8.22, 36.32], [3.01, 8.22, 36.32], [1.72, 8.23, 34.06], [4.32, 8.22, 34.07], [6.91, 8.22, 34.06], [5.61, 8.2, 31.84], [0.44, 8.22, 31.79], [3.01, 8.22, 31.76], [5.64, 5.92, 29.51], [4.4, 8.28, 29.47], [6.88, 8.26, 29.63], [1.72, 1.27, 40.72], [4.35, 1.27, 40.86], [6.87, 1.27, 40.86], [5.61, 1.27, 38.53], [0.42, 1.27, 38.6], [3.01, 1.27, 38.6], [1.72, 1.27, 36.32], [4.33, 1.26, 36.32], [6.9, 1.26, 36.32], [5.61, 1.27, 34.06], [0.42, 1.26, 34.07], [3.01, 1.26, 34.06], [1.71, 1.26, 31.81], [4.33, 1.26, 31.79], [6.9, 1.26, 31.77], [1.71, 8.21, 29.53], [0.43, 1.26, 29.47], [2.98, 1.24, 29.6]], "largest_force_eV_per_A": 0.058}, "notes_on_the_results": {"warnings": ["The joined cell has rearranged, moving an atom of H in BaO₂H₂ by 2.5 Å, and another search could end elsewhere.", "Alone, the slab of BaO₂H₂ has rearranged, moving an atom of H by 2.3 Å. Its bare levels are that slab's, and the work is measured against it."]}, "run_times": ["structure search with the learned potential PET-MAD and D3 (192 atoms): 751 s on 16 vCPUs (AMD EPYC).", "r²SCAN+rVV10 potentials and edges of a bulk crystal in our DFT code (40 atoms): 20 s on 16 vCPUs (AMD EPYC).", "HSE06 band edges of a bulk crystal in our DFT code (40 atoms): 34 s on 60 vCPUs (Intel Xeon).", "r²SCAN+rVV10 relaxation of a slab in our DFT code, 3 runs (72 to 192 atoms): 40 to 312 s each on 16 vCPUs (AMD EPYC).", "r²SCAN+rVV10 single point of a slab in our DFT code, 3 runs (72 to 192 atoms): 59 to 298 s each on 16 vCPUs (AMD EPYC, Intel Xeon)."]}